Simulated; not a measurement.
{"series": "Thermal ALD from TiBr4 and Si3H8", "what_changes": "the film or its face", "about": "These values are gathered from the members' own records, and the series may have further members that aren't given here. A pair of members is compared in the methods that have both. The methods disagree on it if two put it in opposite orders, each by more than any stated margin, and it's otherwise too close to tell if one is within that margin. Signs are counted likewise. A percentage is null where the mean size is within the margin. Agreement between methods doesn't show that they're right.", "quantities": [{"quantity": "the lowest temperature at which the film grows, limited or not, in K", "methods_and_checks": ["Our own mean-field simulations of thermal ALD on one face of the film, every 25 °C from 50 to 650 °C, with rate constants from plane-wave DFT: rev-vdW-DF2's structures and vibrations, and each functional's single points. The model has only the film's own surface and buries free carbon only where a quantity says so, so it can miss the decomposition that ends a real window. It assumes that by-products never return, so that an uphill cycle can run, that a dose of Si or B limits itself, and that just one layer of a compound film can react in a cycle, and mixes freely. It also assumes that H and a co-reactant's own species don't crowd the precursor's, though in DFT's layers they do. Many windows rest on that, so a note gives rev-vdW-DF2's value with shared crowding where it differs. Each cycle has its own list of steps, whose choice can change a carbon-bearing precursor's growth hundreds of times, and decide whether there is any. A full layer can jam, since a step's products need their whole size in it, which can give a false lack of growth. Growth can be very sensitive to those sizes: making one residue 7% smaller cut one cycle's a hundredfold, and giving fragments that differ only in H their own sizes, in place of one, moved some onsets by over 200 K, in several functionals alike. Growth counts as the film's where it's near its composition, the precursor doesn't go on depositing with its residues, and no one foreign solid stays favoured, with over one atom a nm² of its foreign elements on the face, through all the doses (in unlimited growth, the precursor's) of the last cycle, or of most of the last ones where they swing. One usually is after some dose, so a real film may be impure. Growth doesn't count as self-limited where a longer dose of the precursor, or of a co-reactant with Al or Zn, was found to raise the deposit steeply, to several layers. All four functionals put every checked deposition from a halide, a carbonyl or RuO4 too far uphill, by about half of its enthalpy's mean size, so a lack of growth, or etching, may be false even where they agree. This model missed our pass mark against published processes (70% of each outcome right, and temperatures within 50 K, better than guessing their median and 75% in order). So did an earlier version, whose cases guided its changes. It ran at its own doses, on flat faces, and is fitted to no case, but wasn't built blind to any. Growth counted, self-limited or not, at any temperature that the paper tried, unless one foreign solid stayed favoured. The figures are rev-vdW-DF2's. Its new cases are too few for a pass. Of 6 processes that grew the metal, it grew it in 3, but all of those are just old cases with one more dose. In 6 that grew an oxide or a nitride, it grew no metal, but nothing else either. For 7 precursors, its temperatures of decomposition were a mean 219 K from the published ones (42% of the absolute temperature; +162 K with its sign), or 120 K (23%; +40 K) if their carbon can become graphite, against 85 K for guessing their median. Many of the published ones are only upper bounds, and one is disputed. On the old cases, which are no test of the changes, it grew the metal in 19 of the 24 that did (RPBE in 4, and rev-vdW-DF2 in 2 if every adsorbate crowds every other), and wrongly in 3 of the 11 that didn't. It was off by 78 K (16%; +58 K) in 18 lowest reported temperatures of growth, against 47 K for guessing, and by 267 K (50%; +255 K) in 8 of decomposition, or 126 K (24%; +37 K) with graphite, against 86 K. Temperatures outside 50 to 650 °C count as those ends, and without graphite 9 of the 15 precursors didn't decompose below 650 °C. Most of the processes that grew the metal burn the ligands of Ru, Rh or Ir, and none confirms the model's growth from a chloride, or of a silicide or an aluminide. The model also missed our pass mark on published processes for Co, Cu, Ni, Pt, W and four nitrides, with no silicide or aluminide among them. They were listed beforehand, but the model was then changed after runs on closely related cycles, and a few weren't calculated. In rev-vdW-DF2 it grew the metal in 13 of 15 that did (7 if every adsorbate crowds every other, and 4 in RPBE), though two of those were only a Cu precursor's own decomposition. The count stayed at 13 until more of nitrogen's steps were added, which made it 14, but that came after these results had been seen, so the gain is no test. It grew the metal in just 2 of 12 more that had been set aside as poorer tests. It grew a conducting nitride in 2 of 10 that did, and only from 450 °C. Of 28 that gave an oxide, another nitride or nothing, it wrongly grew the conductor in 11 (4 with that crowding), and nothing in 14. With O₂ or O₃ as the only co-reactant, all 12 processes of Co, Cu, Ni and W really gave oxides, but it gave the metal in 7. It was off by a mean 122 K (23% of the absolute temperature; +89 K with its sign) in 11 lowest reported temperatures of growth, most of all on the nitrides, against 79 K for guessing their median. In 11 temperatures of decomposition, many only bounds and none on Cu or Ni, it was off by 264 K (51%; +264 K), or 135 K (26%; +84 K) with graphite, against 66 K. Those figures count as 650 °C the 2 that didn't grow below that, and the 7 that didn't decompose (1 with graphite)."], "members": [{"member": "C49-TiSi₂(021)", "note": "None up to 923 K in RPBE. With shared crowding, 623 K. ", "rev-vdW-DF2": 523.0, "r²SCAN+rVV10": 623.0, "optB88-vdW": 523.0}, {"member": "C54-TiSi₂(111)", "note": "None up to 923 K in rev-vdW-DF2, r²SCAN+rVV10, optB88-vdW and RPBE. Near or below the simulated amounts of Si*, DFT's layers rebuild the face or react, so their saturation is unsure, and a real face may go on reacting."}, {"member": "C54-TiSi₂(131)", "note": "None up to 923 K in r²SCAN+rVV10. With shared crowding, 698 K. Up to 400 °C the film is etched as TiBr3 in only some functionals (400 °C in RPBE), so that may be their error.", "rev-vdW-DF2": 673.0, "optB88-vdW": 698.0, "RPBE": 573.0}, {"member": "TiSi(210)", "note": "None up to 923 K in rev-vdW-DF2, r²SCAN+rVV10, optB88-vdW and RPBE. "}], "agreement": {"all methods but RPBE": {"on_each_member's_sign": {"agree": 2, "disagree": 0}, "on_each_pair's_order": {"agree": 1, "disagree": 0}}, "all methods": {"on_each_member's_sign": {"agree": 2, "disagree": 0}, "on_each_pair's_order": {"agree": 1, "disagree": 0}}, "optB88-vdW against rev-vdW-DF2": {"on_each_member's_sign": {"agree": 2, "disagree": 0}, "on_each_pair's_order": {"agree": 1, "disagree": 0}, "mean_difference": 12.5, "mean_absolute_difference_as_percent_of_the_mean_size": 2.1, "mean_absolute_difference_in_changes_between_members_as_percent_of_their_mean_size": 16.7}}}, {"quantity": "the width of the film's window of self-limited growth up to 400 °C, in K (25 for each temperature in it)", "methods_and_checks": ["Our own mean-field simulations of thermal ALD on one face of the film, every 25 °C from 50 to 650 °C, with rate constants from plane-wave DFT: rev-vdW-DF2's structures and vibrations, and each functional's single points. The model has only the film's own surface and buries free carbon only where a quantity says so, so it can miss the decomposition that ends a real window. It assumes that by-products never return, so that an uphill cycle can run, that a dose of Si or B limits itself, and that just one layer of a compound film can react in a cycle, and mixes freely. It also assumes that H and a co-reactant's own species don't crowd the precursor's, though in DFT's layers they do. Many windows rest on that, so a note gives rev-vdW-DF2's value with shared crowding where it differs. Each cycle has its own list of steps, whose choice can change a carbon-bearing precursor's growth hundreds of times, and decide whether there is any. A full layer can jam, since a step's products need their whole size in it, which can give a false lack of growth. Growth can be very sensitive to those sizes: making one residue 7% smaller cut one cycle's a hundredfold, and giving fragments that differ only in H their own sizes, in place of one, moved some onsets by over 200 K, in several functionals alike. Growth counts as the film's where it's near its composition, the precursor doesn't go on depositing with its residues, and no one foreign solid stays favoured, with over one atom a nm² of its foreign elements on the face, through all the doses (in unlimited growth, the precursor's) of the last cycle, or of most of the last ones where they swing. One usually is after some dose, so a real film may be impure. Growth doesn't count as self-limited where a longer dose of the precursor, or of a co-reactant with Al or Zn, was found to raise the deposit steeply, to several layers. All four functionals put every checked deposition from a halide, a carbonyl or RuO4 too far uphill, by about half of its enthalpy's mean size, so a lack of growth, or etching, may be false even where they agree. This model missed our pass mark against published processes (70% of each outcome right, and temperatures within 50 K, better than guessing their median and 75% in order). So did an earlier version, whose cases guided its changes. It ran at its own doses, on flat faces, and is fitted to no case, but wasn't built blind to any. Growth counted, self-limited or not, at any temperature that the paper tried, unless one foreign solid stayed favoured. The figures are rev-vdW-DF2's. Its new cases are too few for a pass. Of 6 processes that grew the metal, it grew it in 3, but all of those are just old cases with one more dose. In 6 that grew an oxide or a nitride, it grew no metal, but nothing else either. For 7 precursors, its temperatures of decomposition were a mean 219 K from the published ones (42% of the absolute temperature; +162 K with its sign), or 120 K (23%; +40 K) if their carbon can become graphite, against 85 K for guessing their median. Many of the published ones are only upper bounds, and one is disputed. On the old cases, which are no test of the changes, it grew the metal in 19 of the 24 that did (RPBE in 4, and rev-vdW-DF2 in 2 if every adsorbate crowds every other), and wrongly in 3 of the 11 that didn't. It was off by 78 K (16%; +58 K) in 18 lowest reported temperatures of growth, against 47 K for guessing, and by 267 K (50%; +255 K) in 8 of decomposition, or 126 K (24%; +37 K) with graphite, against 86 K. Temperatures outside 50 to 650 °C count as those ends, and without graphite 9 of the 15 precursors didn't decompose below 650 °C. Most of the processes that grew the metal burn the ligands of Ru, Rh or Ir, and none confirms the model's growth from a chloride, or of a silicide or an aluminide. The model also missed our pass mark on published processes for Co, Cu, Ni, Pt, W and four nitrides, with no silicide or aluminide among them. They were listed beforehand, but the model was then changed after runs on closely related cycles, and a few weren't calculated. In rev-vdW-DF2 it grew the metal in 13 of 15 that did (7 if every adsorbate crowds every other, and 4 in RPBE), though two of those were only a Cu precursor's own decomposition. The count stayed at 13 until more of nitrogen's steps were added, which made it 14, but that came after these results had been seen, so the gain is no test. It grew the metal in just 2 of 12 more that had been set aside as poorer tests. It grew a conducting nitride in 2 of 10 that did, and only from 450 °C. Of 28 that gave an oxide, another nitride or nothing, it wrongly grew the conductor in 11 (4 with that crowding), and nothing in 14. With O₂ or O₃ as the only co-reactant, all 12 processes of Co, Cu, Ni and W really gave oxides, but it gave the metal in 7. It was off by a mean 122 K (23% of the absolute temperature; +89 K with its sign) in 11 lowest reported temperatures of growth, most of all on the nitrides, against 79 K for guessing their median. In 11 temperatures of decomposition, many only bounds and none on Cu or Ni, it was off by 264 K (51%; +264 K), or 135 K (26%; +84 K) with graphite, against 66 K. Those figures count as 650 °C the 2 that didn't grow below that, and the 7 that didn't decompose (1 with graphite)."], "members": [{"member": "C49-TiSi₂(021)", "note": "With shared crowding, 75 K. ", "RPBE": 0.0}, {"member": "C54-TiSi₂(111)", "note": "Near or below the simulated amounts of Si*, DFT's layers rebuild the face or react, so their saturation is unsure, and a real face may go on reacting.", "rev-vdW-DF2": 0.0, "r²SCAN+rVV10": 0.0, "optB88-vdW": 0.0, "RPBE": 0.0}, {"member": "C54-TiSi₂(131)", "note": "With shared crowding, 0 K. Up to 400 °C the film is etched as TiBr3 in only some functionals (400 °C in RPBE), so that may be their error.", "r²SCAN+rVV10": 0.0, "optB88-vdW": 0.0}, {"member": "TiSi(210)", "rev-vdW-DF2": 0.0, "r²SCAN+rVV10": 0.0, "optB88-vdW": 0.0, "RPBE": 0.0}]}]}